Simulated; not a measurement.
{"material": "Pm-3m TiIr₃(100) on Pa-3 RuS₂(100)", "family": "metals on semiconductors and insulators", "design": {"substrate": "RuS2", "film": "TiIr3", "fit": 1}, "method": "One abrupt interface between two stoichiometric slabs in vacuum, at 0 K, with the film strained to the substrate. Indices are on the axes of each space group's standard setting. Each crystal was relaxed beforehand in r²SCAN+rVV10 in VASP. The learned potential PET-MAD ranked its faces and endings, and with D3 chose the arrangement, and but for magnetic metals and some other magnets set the film's thinning and inner displacements and each slab's far face, which DFT holds as they are. r²SCAN+rVV10 in our DFT code (PAW, 480 eV, dipole correction) relaxed up to 6 Å on each side of the interface, and the same atoms of each slab alone, for up to three pairs of endings. The values are those of the pair with the highest work of separation less the cost of its two cuts, which is the potential's less what the bare slabs gain in DFT. Band edges are those of the unstrained bulk crystals in HSE06, plus any spin–orbit shift from r²SCAN in VASP, lined up by the atoms' potentials in each slab's middle, and followed to the interface along any field there.", "check_against_measurements": {"summary": "The barriers were compared with published measurements on 249 pairs, whatever face was measured and with a pair's two barriers related by its measured gap, and were 0.45 eV off for electrons and 0.53 for holes (root mean square), with the largest misses on wide gaps. Their differences between two substrates under one metal beat predicting none, though for electrons only narrowly without the gaps of over 5 eV, but those between two metals on one substrate didn't: they were 0.44 eV off against 0.38, though 70% of those measured at 0.2 eV or more had the right sign. The works were compared with those of 62 pairs, mostly from liquid drops on ceramics or glass and then raised by 28% (the median by which the solid metals' calculated surface energies exceed their liquids' measured surface tensions), and were 0.76 J/m² too high on average, most of all on nitrides, SiC and diamond, and their differences were worse than predicting none (1.04 against 0.54 J/m²). The dipole is unchecked. Where two metals' barriers were calculated to differ by 0.65 eV or more, the measured difference was typically a third of that, so a ranking of metals is the calculation's, and may not hold in real contacts. The 25 electron barriers that were calculated at 0.6 eV or less, with 1.5 eV or more for holes, were 0.5 eV too low on average. About a fifth of the library was added after this comparison: most of its magnets, ordered alloys and semimetals, every crystal of over 24 atoms, and those with Pr, Nd or a noble gas. Eleven electron barriers with those metals, seven of them Cr's, were then 0.77 eV off, or 0.43 without Cr on BN, which was 2.2 eV too low. Three more were stopped unfinished.", "properties": {"electron barrier": {"bar": "missed, with an error in a change of substrate of 0.63 eV, against a bar of 0.40 and 1.31 for predicting no change", "least_change_taken_as_resolved": "0.65 eV"}, "hole barrier": {"bar": "missed, with an error in a change of substrate of 0.80 eV, against a bar of 0.40 and 1.71 for predicting no change", "least_change_taken_as_resolved": "0.8 eV"}}, "failed": {"a barrier's change between two metals on one substrate": "an error of 0.44 eV, against a bar of 0.40 and 0.38 for predicting no change", "work of separation": "an error in a change of 1.04 J/m², against a bar of 0.45 and 0.54 for predicting no change"}}, "known_limit": "Against measurements of liquid metals on crystals with a gap, this method's works of separation did worse than predicting no change. They are those of ideal, clean faces, and can be many times the measured ones, above all on diamond, SiC and nitrides.", "warnings": ["Nothing tests how far the two crystals would react in time, or whether this interface could be grown. Other faces, endings or oxygen contents can give very different values."], "substrate": {"formula": "RuS2", "space_group": "Pa-3", "lattice_lengths_A": [5.618, 5.618, 5.618], "face": "(100)", "cells_in_the_ending": 1, "outer_planes_before_relaxing": "S₂, Ru₂ at 0.6 Å, S₂ at 1.3 Å, S₂ at 2.8 Å", "on_the_relaxed_bare_face": "each element's outermost atom lies at a depth of 0.0 Å for S and 0.7 Å for Ru", "hse06_gap_eV": 1.75, "r2scan_rvv10_gap_without_spin_orbit_coupling_eV": 0.89, "spin_orbit_coupling_included": true, "bare_ionisation_energy_eV": 6.11, "bare_electron_affinity_eV": 4.36}, "film": {"formula": "TiIr3", "space_group": "Pm-3m", "lattice_lengths_A": [3.841, 3.841, 3.841], "face": "(100)", "cells_in_the_ending": 1, "outer_planes_before_relaxing": "TiIr, Ir₂ at 1.9 Å", "on_the_relaxed_bare_face": "each element's outermost atom lies at a depth of 0.0 Å for Ir and 0.1 Å for Ti", "note": "The lattice lengths are the unstrained crystal's, and the bare levels the strained film's.", "bare_work_function_eV": 5.05}, "fit": "2 cells of TiIr₃(100) on 1 of RuS₂(100), with [01-1] along [010], in 31.6 Å² and 72 atoms; the film is strained by +3.4% and +3.4% in the plane and −2.8% along its normal", "values": {"electron_barrier_eV": 0.4, "hole_barrier_eV": 1.35, "work_of_separation_J_per_m2": 3.39, "shortest_distance_across_A": 2.22, "interface_dipole_eV": 0.29}, "standard_errors": {}, "definitions": {"electron_barrier_eV": "The substrate's conduction edge less the Fermi level.", "hole_barrier_eV": "The Fermi level less the substrate's valence edge.", "work_of_separation_J_per_m2": "The energy to part the interface into two relaxed slabs, with the film still strained.", "shortest_distance_across_A": "The shortest distance between an atom of the substrate and one of the film.", "interface_dipole_eV": "How far joining raises the film's levels against the substrate's, from where a common vacuum level puts them."}, "search": ["the learned potential PET-MAD, with D3's dispersion, relaxed 32 placings of 2 pairs of endings, and has a work of separation of 3.58 J/m² for this one", "RuS₂ ends, before relaxing and in one cell of its face, in S₂, Ru₂ at 0.6 Å, S₂ at 1.3 Å, S₂ at 2.8 Å", "TiIr₃ ends, before relaxing and in one cell of its face, in TiIr, Ir₂ at 1.9 Å"], "other_endings": ["in the same DFT with TiIr₃ ending in Ir₂, TiIr at 1.9 Å, which ranks 0.44 J/m² behind: electron barrier 0.23 eV, hole barrier 1.52 eV, dipole +0.58 eV and work of separation 2.98 J/m², with a bare work function of 5.16 eV for TiIr₃ and Ir–S nearest across (its joined cell's furthest atom, of Ir, moved 0.18 Å; less sure, for charge in r²SCAN's own bands)"], "bonding": "shortest distance across 2.22 Å (Ir–S, the film's atom first); contacts within 1.17 times their covalent radii and 0.7 Å of both atoms' shortest: Ir–S 6.3 per nm² at 2.22 Å, Ir–Ru 6.3 per nm² at 2.82 Å, Ti–Ru 6.3 per nm² at 2.90 Å", "structure": {"cell_A": [[5.618, 0.0, 0.0], [0.0, 5.618, 0.0], [0.0, 0.0, 46.08]], "symbols": "S S Ru Ru S S S S Ru Ru S S S S Ru Ru S S S S Ru Ru S S S S Ru Ru S S S S Ru Ru S S S S Ru Ru S S S S Ru Ru S S Ir Ir Ti Ir Ir Ir Ti Ir Ir Ir Ti Ir Ir Ir Ti Ir Ir Ir Ti Ir Ir Ir Ti Ir", "substrate_atoms": 48, "positions_from_the_learned_potential_A": [[3.44, 3.38, 7.08], [4.99, 0.56, 7.07], [5.59, 2.7, 7.77], [2.85, 5.5, 7.78], [2.18, 2.1, 8.28], [0.63, 4.91, 8.28], [3.43, 4.97, 9.85], [5.0, 2.16, 9.84], [5.61, 5.61, 10.49], [2.82, 2.8, 10.49], [2.17, 0.63, 11.13], [0.64, 3.44, 11.13], [3.44, 3.44, 12.67], [4.99, 0.63, 12.67], [0.0, 2.81, 13.3], [2.81, 0.0, 13.3], [2.18, 2.18, 13.93], [0.63, 4.99, 13.93], [3.44, 4.99, 15.48], [4.99, 2.18, 15.48], [0.0, 0.0, 16.11], [2.81, 2.81, 16.11], [2.18, 0.63, 16.74], [0.63, 3.44, 16.74], [3.44, 3.44, 18.29], [4.99, 0.63, 18.29], [0.0, 2.81, 18.92], [2.81, 0.0, 18.92], [2.18, 2.18, 19.55], [0.63, 4.99, 19.55], [3.44, 4.99, 21.1], [4.99, 2.18, 21.1], [0.0, 0.0, 21.73], [2.81, 2.81, 21.73], [2.18, 0.63, 22.36], [0.63, 3.44, 22.36], [3.44, 3.44, 23.9], [4.99, 0.63, 23.9], [5.62, 2.8, 24.54], [2.81, 5.61, 24.54], [2.17, 2.18, 25.15], [0.64, 4.99, 25.15], [3.49, 4.91, 26.73], [4.93, 2.1, 26.73], [0.01, 5.57, 27.32], [2.8, 2.76, 27.32], [2.09, 0.69, 27.92], [0.71, 3.49, 27.92], [1.41, 0.1, 39.01], [4.22, 0.11, 39.01], [0.01, 1.51, 37.29], [5.62, 4.31, 37.3], [1.41, 0.1, 35.38], [4.21, 0.1, 35.38], [0.02, 1.5, 33.59], [0.02, 4.32, 33.53], [1.4, 0.1, 31.62], [4.21, 0.11, 31.65], [5.54, 1.43, 29.86], [5.59, 4.32, 29.85], [4.22, 2.91, 39.01], [1.41, 2.91, 39.01], [2.81, 4.32, 37.29], [2.81, 1.5, 37.3], [4.22, 2.91, 35.38], [1.4, 2.91, 35.38], [2.79, 4.31, 33.59], [2.8, 1.51, 33.53], [4.22, 2.92, 31.66], [1.42, 2.91, 31.62], [2.9, 4.24, 29.86], [2.84, 1.51, 29.85]], "relaxed_positions_A": [[3.44, 3.38, 7.08], [4.99, 0.56, 7.07], [5.59, 2.7, 7.77], [2.85, 5.5, 7.78], [2.18, 2.1, 8.28], [0.63, 4.91, 8.28], [3.43, 4.97, 9.85], [5.0, 2.16, 9.84], [5.61, 5.61, 10.49], [2.82, 2.8, 10.49], [2.17, 0.63, 11.13], [0.64, 3.44, 11.13], [3.44, 3.44, 12.67], [4.99, 0.63, 12.67], [0.0, 2.81, 13.3], [2.81, 0.0, 13.3], [2.18, 2.18, 13.93], [0.63, 4.99, 13.93], [3.44, 4.99, 15.48], [4.99, 2.18, 15.48], [0.0, 0.0, 16.11], [2.81, 2.81, 16.11], [2.18, 0.63, 16.74], [0.63, 3.44, 16.74], [3.44, 3.44, 18.29], [4.99, 0.63, 18.29], [0.0, 2.81, 18.92], [2.81, 0.0, 18.92], [2.18, 2.18, 19.55], [0.63, 4.99, 19.55], [3.44, 4.99, 21.1], [4.99, 2.18, 21.1], [0.0, 0.0, 21.73], [2.81, 2.81, 21.73], [2.18, 0.63, 22.36], [0.63, 3.44, 22.36], [3.44, 3.44, 23.9], [4.99, 0.63, 23.9], [5.61, 2.8, 24.54], [2.81, 5.61, 24.54], [2.17, 2.19, 25.15], [0.63, 5.0, 25.15], [3.49, 4.94, 26.74], [4.94, 2.13, 26.74], [0.01, 5.59, 27.35], [2.8, 2.78, 27.35], [2.09, 0.71, 27.93], [0.72, 3.51, 27.93], [1.41, 0.08, 39.02], [4.22, 0.08, 39.02], [0.01, 1.49, 37.31], [5.62, 4.29, 37.31], [1.41, 0.08, 35.4], [4.21, 0.08, 35.4], [0.01, 1.48, 33.58], [0.01, 4.3, 33.56], [1.41, 0.07, 31.64], [4.22, 0.09, 31.66], [5.57, 1.41, 29.87], [5.58, 4.31, 29.87], [4.22, 2.88, 39.02], [1.41, 2.89, 39.02], [2.81, 4.3, 37.31], [2.81, 1.48, 37.31], [4.22, 2.89, 35.4], [1.41, 2.89, 35.4], [2.8, 4.29, 33.58], [2.8, 1.49, 33.56], [4.21, 2.9, 31.66], [1.4, 2.88, 31.64], [2.86, 4.22, 29.87], [2.85, 1.5, 29.87]], "largest_force_eV_per_A": 0.045}, "run_times": ["structure search with the learned potential PET-MAD and D3 (72 atoms): 165 s on 16 vCPUs (AMD EPYC).", "r²SCAN+rVV10 potentials and edges of a bulk crystal in our DFT code (12 atoms): 5 s on 16 vCPUs (AMD EPYC).", "HSE06 band edges of a bulk crystal in our DFT code (12 atoms): 9 s on 16 vCPUs (AMD EPYC).", "r²SCAN+rVV10 relaxation of a slab in our DFT code, 5 runs (24 to 72 atoms): 48 to 410 s each on 16 vCPUs (AMD EPYC, Intel Xeon).", "r²SCAN+rVV10 single point of a slab in our DFT code, 5 runs (24 to 72 atoms): 38 to 179 s each on 16 vCPUs (AMD EPYC, Intel Xeon)."]}